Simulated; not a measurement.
{"formula": "RbTcF8", "space_group": "P4/nmm", "property": "band gap", "method": {"name": "HSE06, without phonons or spin–orbit coupling, but for the values that name the coupling", "program": "dft", "known_error": "We have no test on such crystals, and in our tests on other compounds of early transition metals HSE06 was usually wider than the measured gap, mostly an edge of absorption, by 0.4 to 1.0 eV."}, "values": {"band_gap_eV": 2.58, "gap_type": "indirect", "valence_top_at": "Z", "conduction_bottom_at": "Γ", "least_direct_gap_eV": 2.62, "least_direct_gap_at": "Γ", "band_gap_with_spin_orbit_eV": 2.58}, "structure": {"origin_choice": 2, "cell": {"a": 7.518, "c": 4.995}, "sites": [["Rb", "2a", 0.75, 0.25, 0], ["Tc", "2c", 0.25, 0.25, 0.3874], ["F", "8i", 0.25, 0.0372, 0.5879], ["F", "8j", 0.1003, 0.1003, 0.1782]], "relaxed_in": "r²SCAN", "starting_structure": "a guess, made by putting other elements into another crystal's structure, and relaxing or resizing it with learned potentials"}, "ground_state": {"method": "r²SCAN", "program": "dft", "energy_above_hull_meV_per_atom": 0, "band_gap_eV": 1.21, "magnetic_order": "none"}, "notes_on_the_results": {"notes": ["Spin–orbit coupling doesn't change the gap in r²SCAN on this structure, and so is taken not to change HSE06's."]}, "run_times": {"this_property": ["HSE06 single point with band energies (20 atoms, 54 k-points, bands at 4 k-points): 47 s on 16 vCPUs (Intel Xeon).", "r²SCAN+SOC single point with band energies (20 atoms, 45 k-points, with a search for the band edges over many further k-points): 16 s on 16 vCPUs (Intel Xeon).", "Together these used 17 vCPU-minutes.", "Of these, the runs added for a study of the band edges with spin–orbit coupling (methods run: r²SCAN+SOC) used 4.3 vCPU-minutes.", "A calculation may also rest on runs that weren't added for it."]}}